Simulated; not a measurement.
{"series": "Pairs of Al on a site of C with a defect between the sites in diamond, at the charge 0", "what_changes": "the partner", "about": "These values are gathered from the members' own records, and the series may have further members that aren't given here. A pair of members is compared in the methods that have both. The methods disagree on it if two put it in opposite orders, each by more than any stated margin, and it's otherwise too close to tell if one is within that margin. Signs are counted likewise. A percentage is null where the mean size is within the margin. Agreement between methods doesn't show that they're right.", "quantities": [{"quantity": "the relaxation volume, in Å³", "methods_and_checks": ["Plane-wave PAW DFT, from supercells' stresses, with each method on its own lattice. Against measurements, and as a share of their mean size, HSE06 missed the volumes of 12 dopants in Si, Ge, GaAs and diamond by 20% on average, the pressure shifts of 16 levels in Si, Ge, GaAs and InP by 19%, and the traceless dipoles of 6 defects in Si and diamond by 26%, with every clear sign right. Most of those levels' shifts are largely the band's own. No other host was checked, and so no oxide or nitride."], "members": [{"member": "an interstitial C", "HSE06": 18.8, "DD-r²SCAN": 19.0, "r²SCAN": 19.4}, {"member": "an interstitial H", "HSE06": 12.1, "DD-r²SCAN": 12.2, "r²SCAN": 12.4}], "agreement": {"margin": 0.7, "all methods": {"on_each_member's_sign": {"agree": 2, "disagree": 0}, "on_each_pair's_order": {"agree": 1, "disagree": 0}}, "DD-r²SCAN against HSE06": {"on_each_member's_sign": {"agree": 2, "disagree": 0}, "on_each_pair's_order": {"agree": 1, "disagree": 0}, "mean_difference": 0.15, "mean_absolute_difference_as_percent_of_the_mean_size": 1.0, "mean_absolute_difference_in_changes_between_members_as_percent_of_their_mean_size": 1.5}, "r²SCAN against HSE06": {"on_each_member's_sign": {"agree": 2, "disagree": 0}, "on_each_pair's_order": {"agree": 1, "disagree": 0}, "mean_difference": 0.45, "mean_absolute_difference_as_percent_of_the_mean_size": 2.9, "mean_absolute_difference_in_changes_between_members_as_percent_of_their_mean_size": 4.5}}}]}